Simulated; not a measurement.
{"property": "structure and energy of a dislocation's core", "host": "Si", "host_structure": "diamond-cubic", "dislocation": "perfect screw dislocation", "burgers_vector": "1/2⟨110⟩, 3.85 Å long", "line": "⟨110⟩", "series": "The perfect screw dislocation by host and by form, and the dislocations of Si.", "cell": "A periodic cell of 576 atoms, 15.4 Å long along the line, has two straight dislocations of opposite sign. Each lies 19 Å from the nearest other, and the cell was strained to cancel its mean stress, except along the line. They were begun undissociated, and the cell is too small for widely split partials.", "method": "Plane-wave PAW DFT, at 0 K, with no vibrations or spin–orbit coupling. Every run has a cutoff of 330 eV (the middle of its fade, and below the program's default for many elements) and Gaussian smearing of 0.01 eV. r²SCAN relaxed the structures, at its own lattice. The values in HSE06 and a dielectric-dependent r²SCAN hybrid (8.5% exact exchange, which is 1/ε∞ in r²SCAN) are single points on those. Each supercell's energy follows the DFT code's search for lower electronic states, magnetic ones included. Forces are under 0.005 eV/Å on a 1×1×1 k-mesh that is shifted by a quarter step. The final energies and bands are on Γ-centred meshes, of 1×1×4 in r²SCAN, and 1×1×2 in HSE06 and the dielectric-dependent r²SCAN hybrid.", "search": "Classical potentials, fitted to other crystals of this sort or to this one, relaxed 7580 starts from elasticity, some after heating. DFT relaxed 2 of their low or well-known forms. It also relaxed 4 from further searches in this crystal or its relatives, by DFT or with a potential's help. The learned potential PET-MAD then relaxed 320 random leaps from the lowest, and DFT relaxed 2 of its other forms. Only neutral cells of this period were tried.", "definition": "Energies are for each Å of one dislocation, as the mean of the two. The excess is over the same atoms in the perfect crystal, and depends on this cell. The core's energy is that less the array's anisotropic elastic energy, such that a lone dipole of width d along x has 2 E_core + 2 K ln(d/b). So it depends on the choice of b as the core's radius. The excess volume is the cell's over the crystal's for the same atoms, at the crystal's length along the line. Forms are compared by the core's energy, with r²SCAN's elastic energies in every method.", "known_errors": "This kind of calculation missed its check against measurements. Only 4 of 11 HSE06 level depths were within a factor of 1.5 (median error 61%), and those of partials in CdTe, ZnSe and GaN, which charge each other in these cells, were 680–850% too deep. r²SCAN matched 9 of 11 imaged forms, no better than guessing, missing AlN's edge and GaN's mixed core. Two spacings in CdTe were 1% and 11% too wide. Energies and bond lengths are unchecked. For the lowest forms of 12 partials and Lomer dislocations, a cell with 1.8 times the atoms changed the core's energy by 0.005 eV/Å (2%) on average, and the array's HSE06 gap by 0.05 eV (5%). Split and metallic cores can change several times as much. In 19 random cases, twice as many leaps from another seed found a lower form twice, by up to 0.015 eV/Å (4%), and once missed the first search's, by 0.07 eV/Å (12%). In 58 tests of r²SCAN, PBEsol and RPBE on small cells, these settings gave forces within 0.5% of those at 600 eV with the default cores.", "doubts": ["Some of these results are doubtful; see the notes after them."], "excess_energy_eV_per_ang": {"r²SCAN": 1.097, "HSE06": 1.1, "dielectric-dependent r²SCAN hybrid": 1.125}, "agreement": "They span 0.028 eV/Å, or 3% of their mean size.", "in_r²SCAN": {"core_energy_eV_per_ang": 0.59, "elastic_energy_eV_per_ang": 0.508, "prefactor_K_eV_per_ang": 0.483, "excess_volume_ang3_per_ang": 0.1, "crystal": {"lattice_ang": {"a": 5.444}, "stiffness_GPa": {"C11": 167, "C12": 61, "C44": 81}}}, "Kohn_Sham_levels": {"about": "In eV above the perfect crystal's valence edge, as the potential at the atoms farthest from the cores places it, and at the mesh's k-points. Each lowest_empty_level includes any fall that r²SCAN finds on a mesh with 3×3 points across the line, which catches valleys away from Γ. They include the shifts from the array's strain. Where has_gap is false, bands overlap or are partly filled. bands has up to four filled and four empty ones that reach into the gap (in a magnetic cell each is one spin's), each as its lowest and highest level, its filling, and at its end nearest mid-gap its shares within 2.3 bonds of each core (where an even spread gives 0.14).", "r²SCAN": {"crystal's_gap": 0.77, "highest_filled_level": 0.24, "lowest_empty_level": 0.45, "has_gap": true}, "HSE06": {"crystal's_gap": 1.15, "highest_filled_level": 0.26, "lowest_empty_level": 0.84, "has_gap": true, "bands": [[-0.07, 0.1, 1.0, 0.15, 0.15], [0.06, 0.13, 1.0, 0.17, 0.17], [0.06, 0.26, 1.0, 0.15, 0.15], [0.86, 0.95, 0.0, 0.29, 0.29], [0.91, 0.95, 0.0, 0.34, 0.34], [0.94, 1.0, 0.0, 0.2, 0.2], [1.0, 1.02, 0.0, 0.27, 0.27]]}, "dielectric-dependent r²SCAN hybrid": {"crystal's_gap": 1.14, "highest_filled_level": 0.26, "lowest_empty_level": 0.82, "has_gap": true}}, "structure_in_r²SCAN": {"about": "z is along the line, and y normal to {111}. The atoms nearest to a core are given as element, x, y and z in Å from its middle, and Löwdin charge in e (less the cell's mean). Atoms count as bonded within 1.2 times the crystal's bond.", "cell_ang": [[20.26, -18.83, 1.93], [19.83, 18.83, -1.92], [0.0, 0.0, 15.4]], "one of the two cores": {"period_ang": 7.7, "in_15.40_ang_of_line": {"rings_of_3_4_5_or_7_atoms": {}, "atoms_without_their_four_usual_neighbours": {}}, "shortest_and_longest_bonds_ang": {"Si–Si": [2.28, 2.54]}, "least_and_greatest_bond_angle_deg": [92, 128], "least_and_greatest_Voronoi_volume_percent_over_the_crystal's": [-2.2, 0.9], "atoms": ["Si 1.64 1.09 10.14 0.00", "Si 1.64 1.09 6.29 0.00", "Si 1.64 1.09 13.99 0.00", "Si 1.64 1.09 2.44 0.00", "Si -1.64 -1.09 6.29 0.00", "Si -1.64 -1.09 2.44 0.00", "Si -1.64 -1.09 13.99 0.00", "Si -1.64 -1.09 10.14 0.00", "Si -0.46 -1.93 0.68 0.00", "Si -0.46 -1.93 12.23 0.00", "Si -0.46 -1.93 8.38 0.00", "Si -0.46 -1.93 4.53 0.00", "Si 0.46 1.93 4.53 0.00", "Si 0.46 1.93 8.38 0.00", "Si 0.46 1.93 12.23 0.00", "Si 0.46 1.93 0.68 0.00", "Si 1.67 -1.17 9.26 -0.02", "Si 1.67 -1.17 5.41 -0.02", "Si 1.67 -1.17 1.56 -0.02", "Si 1.67 -1.17 13.11 -0.02", "Si -1.67 1.17 1.56 -0.02", "Si -1.67 1.17 9.26 -0.02", "Si -1.67 1.17 13.10 -0.02", "Si -1.67 1.17 5.41 -0.02", "Si 2.83 -1.98 7.33 0.03", "Si 2.83 -1.98 3.48 0.03", "Si 2.83 -1.98 11.18 0.03", "Si 2.83 -1.98 15.03 0.03", "Si -2.83 1.98 15.03 0.03", "Si -2.83 1.98 11.18 0.03", "Si -2.83 1.98 3.48 0.03", "Si -2.83 1.98 7.33 0.03", "Si 3.85 1.91 9.99 0.01", "Si 3.85 1.91 6.14 0.01", "Si 3.85 1.91 13.84 0.01", "Si 3.86 1.91 2.29 0.01", "Si -3.86 -1.91 6.14 0.01", "Si -3.86 -1.91 9.99 0.01", "Si -3.86 -1.91 13.84 0.01", "Si -3.86 -1.91 2.29 0.01"]}}, "notes_on_the_results": {"doubts": ["The lowest form here is split into two 30° partials, side by side, and in r²SCAN is 0.077 eV/Å (18%) below the glide-set core. "]}, "run_times": ["r²SCAN relaxations of a clean dipole's atoms and cell, in the DFT code, 6 runs (576 atoms): 1,007 to 3,915 s each on 16 vCPUs (AMD EPYC, Intel Xeon).", "r²SCAN band edges of a clean dipole, in the DFT code, 2 runs (576 atoms): 178 to 345 s each on 16 vCPUs (AMD EPYC).", "r²SCAN band edges of a clean dipole, in the DFT code (576 atoms): 42 s on one H100.", "r²SCAN single point of a clean dipole, with a search for lower electronic states, in the DFT code (576 atoms): 25 s on one H100.", "HSE06 single point of a clean dipole, with a search for lower electronic states, in the DFT code (576 atoms): 47 s on one H100.", "dielectric-dependent r²SCAN hybrid single point of a clean dipole, with a search for lower electronic states, in the DFT code (576 atoms): 63 s on one H100.", "a search for other forms of the cores, with the learned potential PET-MAD, 2 runs (576 atoms): 728 to 1,275 s each on 16 vCPUs (AMD EPYC).", "r²SCAN single point of the perfect supercell, with a search for lower electronic states, in the DFT code (576 atoms): 20 s on one H100.", "HSE06 single point of the perfect supercell, with a search for lower electronic states, in the DFT code (576 atoms): 39 s on one H100.", "dielectric-dependent r²SCAN hybrid single point of the perfect supercell, with a search for lower electronic states, in the DFT code (576 atoms): 47 s on one H100."]}